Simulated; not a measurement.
{"formula": "SrPd2Al3", "space_group": "P6/mmm", "property": "orbital make-up of the electronic states", "method": {"name": "r²SCAN, with Löwdin's projections of the states", "program": "our DFT code", "known_error": "In our tests on 61 crystals, our DFT code and VASP agreed within 0.05 eV on a centre and 1 point on a share nine times in ten, but another choice of orbitals often changes a share by 10 to 60% of itself, and typically moves a centre by 0.1 eV, or by 0.3 for an early metal's d and 0.7 for a metal's p."}, "notes": ["Our DFT code projects the states on free atoms' orbitals, made orthogonal by Löwdin's method, and our own script averages over energy, so counts and shares are approximate.", "A shell's centre is the mean energy of the middle 80% of its filled states, over all its element's atoms, and its marks are the means around their 10% and 90% points. Its count includes its share of the bonds, so a formally empty shell has one too.", "Energies are from the Fermi level, and states are counted down to −12 eV, or −17 for Al 3p. A shell may have gaps between its marks, so its centre is a mean and needn't be a level. Weight in a distant band can pull a mark far out, and the centre too.", "Densities of states are of both spins, and are converged to about 5%, except beside narrow peaks and in dips. Those at the Fermi level are averaged over about 0.1 eV, so beside a steep edge they take in its tail.", "The rest of the states lies in shells that aren't named, such as most elements' outer s, or in no orbital, as between the atoms. Most metals' empty p shells aren't projected on, so their neighbours' counts and shares take in part of that weight.", "The empty d shell of Sr is projected on for the shares, and not for the counts.", "The d shell of Sr is wide enough to take in part of the neighbours' states, so its weight at the Fermi level can be too high."], "structure": {"cell": {"a": 9.581, "c": 4.25}, "sites": [["Sr", "1a", 0, 0, 0], ["Sr", "2d", "1/3", "2/3", 0.5], ["Pd", "6l", 0.1833, 0.3666, 0], ["Al", "3f", 0.5, 0, 0], ["Al", "6k", 0.3033, 0, 0.5]], "relaxed_in": "r²SCAN", "starting_structure": "a guess, made by putting other elements into another crystal's structure, and relaxing or resizing it with learned potentials"}, "values": {"filled_shells": {"Pd 4d": {"electrons_per_atom": 9.4, "centre_eV": -3.77, "lower_mark_eV": -5.2, "upper_mark_eV": -2.4}, "Al 3p": {"electrons_per_atom": 2.4, "centre_eV": -3.08, "lower_mark_eV": -6.7, "upper_mark_eV": -0.5}}, "states_at_the_fermi_level_per_eV_per_atom": 0.42, "mean_states_per_eV_per_atom_in_ranges_from_the_fermi_level": {"−1.5 to 0 eV": 0.43, "−0.3 to 0 eV": 0.39, "0 to 0.3 eV": 0.41, "0 to 1.5 eV": 0.34}, "shares_at_the_fermi_level_percent": {"Al 3p": 49, "Sr 4d": 20, "Pd 4d": 13, "the rest": 17}, "states_at_the_fermi_level_per_eV_per_atom_of_its_element": {"Sr 4d": 0.52, "Pd 4d": 0.17, "Al 3p": 0.42}}, "ground_state": {"method": "r²SCAN", "program": "our DFT code", "energy_above_hull_meV_per_atom": 3, "magnetic_order": "none"}, "notes_on_the_results": {"notes": ["Within 1.5 eV of the Fermi level the density of states, per eV and atom and averaged over about 0.1 eV, is highest (0.57) at −1.20 eV. It stays above half of that from −1.83 to +0.28 eV, which reaches beyond those 1.5 eV. Within 1.5 eV of the Fermi level it is lowest (0.24) at +0.40 eV."]}, "run_times": {"this_property": ["Our DFT code, r²SCAN single point with density of states, 2 runs (18 atoms, 200 k-points, 1,024-point k-mesh for the density of states): 26 to 36 s each on 16 vCPUs (AMD EPYC).", "Of these, the runs added for the analysis of the shells (methods run: r²SCAN) used 6.9 vCPU-minutes.", "Of these, the runs added for the analysis of the Fermi level (methods run: r²SCAN) used 9.6 vCPU-minutes.", "A calculation may also rest on runs that weren't added for it."]}}